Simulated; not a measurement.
{"material": "Fm-3m ThSe(100) on P4/nmm NaMgAs(001)", "family": "metals on semiconductors and insulators", "design": {"substrate": "NaMgAs", "film": "ThSe", "fit": 1}, "method": "One abrupt interface between two stoichiometric slabs in vacuum, at 0 K, with the film strained to the substrate. Indices are on the axes of each space group's standard setting. Each crystal was relaxed beforehand in r²SCAN+rVV10 in VASP. The learned potential PET-MAD ranked its faces and endings, and with D3 chose the arrangement, and but for magnetic metals and some other magnets set the film's thinning and inner displacements and each slab's far face, which DFT holds as they are. r²SCAN+rVV10 in our DFT code (PAW, 480 eV, dipole correction) relaxed up to 6 Å on each side of the interface, and the same atoms of each slab alone, for up to three pairs of endings. The values are those of the pair with the highest work of separation less the cost of its two cuts, which is the potential's less what the bare slabs gain in DFT. Band edges are those of the unstrained bulk crystals in HSE06, plus any spin–orbit shift from r²SCAN in VASP, lined up by the atoms' potentials in each slab's middle, and followed to the interface along any field there.", "check_against_measurements": {"summary": "The barriers were compared with published measurements on 249 pairs, whatever face was measured and with a pair's two barriers related by its measured gap, and were 0.45 eV off for electrons and 0.53 for holes (root mean square), with the largest misses on wide gaps. Their differences between two substrates under one metal beat predicting none, though for electrons only narrowly without the gaps of over 5 eV, but those between two metals on one substrate didn't: they were 0.44 eV off against 0.38, though 70% of those measured at 0.2 eV or more had the right sign. The works were compared with those of 62 pairs, mostly from liquid drops on ceramics or glass and then raised by 28% (the median by which the solid metals' calculated surface energies exceed their liquids' measured surface tensions), and were 0.76 J/m² too high on average, most of all on nitrides, SiC and diamond, and their differences were worse than predicting none (1.04 against 0.54 J/m²). The dipole is unchecked. Where two metals' barriers were calculated to differ by 0.65 eV or more, the measured difference was typically a third of that, so a ranking of metals is the calculation's, and may not hold in real contacts. The 25 electron barriers that were calculated at 0.6 eV or less, with 1.5 eV or more for holes, were 0.5 eV too low on average. About a fifth of the library was added after this comparison: most of its magnets, ordered alloys and semimetals, every crystal of over 24 atoms, and those with Pr, Nd or a noble gas. Eleven electron barriers with those metals, seven of them Cr's, were then 0.77 eV off, or 0.43 without Cr on BN, which was 2.2 eV too low. Three more were stopped unfinished.", "properties": {"electron barrier": {"bar": "missed, with an error in a change of substrate of 0.63 eV, against a bar of 0.40 and 1.31 for predicting no change", "least_change_taken_as_resolved": "0.65 eV"}, "hole barrier": {"bar": "missed, with an error in a change of substrate of 0.80 eV, against a bar of 0.40 and 1.71 for predicting no change", "least_change_taken_as_resolved": "0.8 eV"}}, "failed": {"a barrier's change between two metals on one substrate": "an error of 0.44 eV, against a bar of 0.40 and 0.38 for predicting no change", "work of separation": "an error in a change of 1.04 J/m², against a bar of 0.45 and 0.54 for predicting no change"}}, "known_limit": "Against measurements of liquid metals on crystals with a gap, this method's works of separation did worse than predicting no change. They are those of ideal, clean faces, and can be many times the measured ones, above all on diamond, SiC and nitrides.", "warnings": ["Nothing tests how far the two crystals would react in time, or whether this interface could be grown. Other faces, endings or oxygen contents can give very different values."], "caution": "Some of these results are doubtful; see the notes after them.", "substrate": {"formula": "NaMgAs", "space_group": "P4/nmm", "lattice_lengths_A": [4.365, 4.365, 7.084], "face": "(001)", "cells_in_the_ending": 1, "outer_planes_before_relaxing": "Na, As at 1.0 Å, Mg₂ at 2.6 Å", "on_the_relaxed_bare_face": "each element's outermost atom lies at a depth of 0.0 Å for Na, 0.9 Å for As and 2.5 Å for Mg", "hse06_gap_eV": 1.76, "r2scan_rvv10_gap_without_spin_orbit_coupling_eV": 1.73, "spin_orbit_coupling_included": true, "bare_ionisation_energy_eV": 3.2, "bare_electron_affinity_eV": 1.44}, "film": {"formula": "ThSe", "space_group": "Fm-3m", "lattice_lengths_A": [5.926, 5.926, 5.926], "face": "(100)", "cells_in_the_ending": 1, "outer_planes_before_relaxing": "ThSe, ThSe at 3.0 Å", "on_the_relaxed_bare_face": "each element's outermost atom lies at a depth of 0.0 Å for Se and 0.5 Å for Th", "note": "The lattice lengths are the unstrained crystal's, and the bare levels the strained film's.", "bare_work_function_eV": 2.62}, "fit": "1 cell of ThSe(100) on 1 of NaMgAs(001), with [01-1] along [100], in 19.1 Å² and 26 atoms; the film is strained by +4.2% and +4.2% in the plane and −1.4% along its normal", "values": {"electron_barrier_eV": -0.33, "hole_barrier_eV": 2.09, "work_of_separation_J_per_m2": 0.86, "shortest_distance_across_A": 2.64, "interface_dipole_eV": 1.51}, "standard_errors": {"electron_barrier_eV": 0.33, "hole_barrier_eV": 0.33, "interface_dipole_eV": 0.33}, "definitions": {"electron_barrier_eV": "The substrate's conduction edge less the Fermi level.", "hole_barrier_eV": "The Fermi level less the substrate's valence edge.", "work_of_separation_J_per_m2": "The energy to part the interface into two relaxed slabs, with the film still strained.", "shortest_distance_across_A": "The shortest distance between an atom of the substrate and one of the film.", "interface_dipole_eV": "How far joining raises the film's levels against the substrate's, from where a common vacuum level puts them.", "standard_errors": "Rough allowances for tied endings, a field in a slab, charge in r²SCAN's bands or a semimetal's gap on the k-mesh. They aren't statistical, and leave out the method's own error."}, "search": ["the learned potential PET-MAD, with D3's dispersion, relaxed 32 placings, and has a work of separation of 0.93 J/m² for this one", "NaMgAs ends, before relaxing and in one cell of its face, in Na, As at 1.0 Å, Mg₂ at 2.6 Å", "ThSe ends, before relaxing and in one cell of its face, in ThSe, ThSe at 3.0 Å"], "other_endings": [], "bonding": "shortest distance across 2.64 Å (Se–Na, the film's atom first); contacts within 1.17 times their covalent radii and 0.7 Å of both atoms' shortest: Se–Na 5.2 per nm² at 2.64 Å, Th–As 5.2 per nm² at 3.59 Å", "structure": {"cell_A": [[4.365, 0.0, 0.0], [0.0, 4.365, 0.0], [0.0, 0.0, 44.8]], "symbols": "Na As Mg Mg As Na Na As Mg Mg As Na Na As Mg Mg As Na Th Se Th Se Th Se Th Se", "substrate_atoms": 18, "positions_from_the_learned_potential_A": [[4.36, 2.19, 7.19], [2.17, 0.0, 8.11], [4.35, 4.36, 9.67], [2.17, 2.18, 9.67], [4.36, 2.18, 11.2], [2.18, 0.0, 12.21], [0.0, 2.18, 14.12], [2.18, 0.0, 15.16], [0.0, 0.0, 16.71], [2.18, 2.18, 16.71], [0.0, 2.18, 18.25], [2.18, 0.0, 19.3], [0.0, 2.18, 21.2], [2.17, 0.0, 22.27], [4.36, 0.0, 23.78], [2.17, 2.18, 23.78], [4.35, 2.18, 25.41], [2.18, 4.35, 25.99], [2.82, 4.17, 37.17], [0.63, 2.03, 37.61], [0.5, 2.57, 34.58], [2.68, 0.4, 34.43], [2.51, 0.49, 31.5], [0.32, 2.67, 31.61], [4.34, 2.23, 28.71], [2.16, 0.06, 28.61]], "relaxed_positions_A": [[4.36, 2.19, 7.19], [2.17, 0.0, 8.11], [4.35, 4.36, 9.67], [2.17, 2.18, 9.67], [4.36, 2.18, 11.2], [2.18, 0.0, 12.21], [0.0, 2.18, 14.12], [2.18, 0.0, 15.16], [0.0, 0.0, 16.71], [2.18, 2.18, 16.71], [0.0, 2.18, 18.25], [2.18, 0.0, 19.3], [0.0, 2.18, 21.2], [2.17, 0.1, 22.26], [4.35, 0.1, 23.8], [2.17, 2.29, 23.8], [4.35, 2.29, 25.4], [2.16, 4.48, 26.13], [2.82, 3.59, 37.4], [0.64, 1.44, 37.83], [0.5, 1.98, 34.8], [2.68, -0.19, 34.65], [2.52, -0.01, 31.7], [0.35, 2.18, 31.87], [4.4, 2.43, 28.99], [2.22, 0.26, 28.76]], "largest_force_eV_per_A": 0.059}, "notes_on_the_results": {"warnings": ["The Fermi level has reached r²SCAN's own conduction band, whose carriers hold it back, so the barriers are less sure. The edges are read just behind the relaxed atoms.", "A negative barrier's size isn't reliable, since the edges were corrected after the charge had settled, and the k-mesh misses the band's extremum. It means that there is little or no barrier, and that the other is about the gap.", "In the joined cell, through much of the slab of ThSe, some distances between neighbours have changed by about 0.3 Å beyond any strain, so it may no longer have the structure that is named."]}, "run_times": ["structure search with the learned potential PET-MAD and D3 (26 atoms): 66 s on 16 vCPUs (AMD EPYC).", "r²SCAN+rVV10 potentials and edges of a bulk crystal in our DFT code (6 atoms): 4 s on 16 vCPUs (AMD EPYC).", "HSE06 band edges of a bulk crystal in our DFT code (6 atoms): 12 s on 16 vCPUs (AMD EPYC).", "r²SCAN+rVV10 relaxation of a slab in our DFT code, 3 runs (8 to 26 atoms): 29 to 131 s each on 16 vCPUs (AMD EPYC, Intel Xeon).", "r²SCAN+rVV10 single point of a slab in our DFT code, 3 runs (8 to 26 atoms): 15 to 101 s each on 16 vCPUs (AMD EPYC, Intel Xeon)."]}